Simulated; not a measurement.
{"material": "Pnma LaLuO₃(100) on Pnma Sb₂Se₃(100)", "family": "junctions of semiconductors and insulators", "design": {"substrate": "Sb2Se3", "film": "LaLuO3", "fit": 1}, "method": "One abrupt interface between two stoichiometric slabs in vacuum, at 0 K, with the film strained to the substrate. Indices are on the axes of each space group's standard setting. Each crystal was relaxed beforehand in r²SCAN+rVV10 in VASP. The learned potential PET-MAD ranked its faces and endings, and with D3 chose the arrangement, and but for magnetic metals and some other magnets set the film's thinning and inner displacements and each slab's far face, which DFT holds as they are. r²SCAN+rVV10 in our DFT code (PAW, 480 eV, dipole correction) relaxed up to 6 Å on each side of the interface, and the same atoms of each slab alone, for up to three pairs of endings. The values are those of the pair with the highest work of separation less the cost of its two cuts, which is the potential's less what the bare slabs gain in DFT. Band edges are those of the unstrained bulk crystals in HSE06, plus any spin–orbit shift from r²SCAN in VASP, lined up by the atoms' potentials in each slab's middle, and followed to the interface along any field there.", "check_against_measurements": {"summary": "The valence offsets were compared with published measurements on 103 pairs, whatever face was measured, and the conduction offsets on 40, many of them derived from measured gaps. They were 0.91 and 0.93 eV off (root mean square). Half of the valence offsets were within 0.38 eV, but 19 missed by over 1 eV, and the worst by 3.9 eV. Sorted afterwards, those with a face that is said to be made neutral by a partly filled plane, or with a warning of a field, did no better than predicting no change, and those with a gap of over 6 eV were about 1.2 eV off. The work and the dipole are unchecked. About a fifth of the library was added after this comparison: most of its magnets, ordered alloys and semimetals, every crystal of over 24 atoms, and those with Pr, Nd or a noble gas.", "properties": {"valence offset": {"bar": "missed, with a mean error in a change of 0.92 eV, against a bar of 0.35 and 1.76 for predicting no change", "least_change_taken_as_resolved": "0.95 eV"}, "conduction offset": {"bar": "missed, with a mean error in a change of 0.70 eV, against a bar of 0.35 and 1.42 for predicting no change", "least_change_taken_as_resolved": "0.95 eV"}}}, "known_limit": "Where our DFT code holds a lanthanide's 4f shell in the core, it uses pslibrary's PAW files with an added f projector. That projector was set by agreement with VASP, so a repeat in VASP isn't wholly independent.", "warnings": ["The 4f electrons of Lu are held in the core, as for a trivalent atom, by pslibrary's PAW files with an added f projector that was set by agreement with VASP.", "Nothing tests how far the two crystals would react in time, or whether this interface could be grown. Other faces, endings or oxygen contents can give very different values."], "substrate": {"formula": "Sb2Se3", "space_group": "Pnma", "lattice_lengths_A": [11.993, 3.991, 11.636], "face": "(100)", "cells_in_the_ending": 1, "outer_planes_before_relaxing": "Se, SbSe at 0.9 Å, SbSe at 2.0 Å, SbSe at 3.0 Å", "on_the_relaxed_bare_face": "each element's outermost atom lies at a depth of 0.0 Å for Se and 0.9 Å for Sb", "hse06_gap_eV": 1.34, "r2scan_rvv10_gap_without_spin_orbit_coupling_eV": 1.12, "spin_orbit_coupling_included": true, "bare_ionisation_energy_eV": 5.47, "bare_electron_affinity_eV": 4.13}, "film": {"formula": "LaLuO3", "space_group": "Pnma", "lattice_lengths_A": [5.956, 8.295, 5.778], "face": "(100)", "cells_in_the_ending": 1, "outer_planes_before_relaxing": "O₂, LaLu₂O at 1.0 Å, LaO at 1.5 Å, O₂ at 2.3 Å", "on_the_relaxed_bare_face": "each element's outermost atom lies at a depth of 0.0 Å for O, 0.6 Å for La and 0.9 Å for Lu", "note": "The lattice lengths are the unstrained crystal's, and the bare levels the strained film's.", "hse06_gap_eV": 6.56, "r2scan_rvv10_gap_without_spin_orbit_coupling_eV": 5.11, "spin_orbit_coupling_included": true, "bare_ionisation_energy_eV": 6.72, "bare_electron_affinity_eV": 0.17}, "fit": "2 cells of LaLuO₃(100) on 2 of Sb₂Se₃(100), with [010] along [010], in 92.9 Å² and 220 atoms; the film is strained by +0.7% and −3.8% in the plane and +1.3% along its normal", "values": {"valence_offset_eV": -1.52, "conduction_offset_eV": 3.69, "work_of_separation_J_per_m2": 0.54, "shortest_distance_across_A": 2.92, "interface_dipole_eV": -0.27, "alignment": "straddling (type I), with the lower conduction edge in Sb₂Se₃ and the higher valence edge in Sb₂Se₃"}, "standard_errors": {}, "definitions": {"valence_offset_eV": "The film's valence edge less the substrate's.", "conduction_offset_eV": "The film's conduction edge less the substrate's.", "work_of_separation_J_per_m2": "The energy to part the interface into two relaxed slabs, with the film still strained.", "shortest_distance_across_A": "The shortest distance between an atom of the substrate and one of the film.", "interface_dipole_eV": "How far joining raises the film's levels against the substrate's, from where a common vacuum level puts them."}, "search": ["the learned potential PET-MAD, with D3's dispersion, relaxed 32 placings, and has a work of separation of 0.68 J/m² for this one", "Sb₂Se₃ ends, before relaxing and in one cell of its face, in Se, SbSe at 0.9 Å, SbSe at 2.0 Å, SbSe at 3.0 Å", "LaLuO₃ ends, before relaxing and in one cell of its face, in O₂, LaLu₂O at 1.0 Å, LaO at 1.5 Å, O₂ at 2.3 Å"], "other_endings": [], "bonding": "shortest distance across 2.92 Å (O–Sb, the film's atom first); contacts within 1.17 times their covalent radii and 0.7 Å of both atoms' shortest: Lu–Se 2.2 per nm² at 2.97 Å, La–Se 4.3 per nm² at 3.27–3.67 Å, La–Sb 1.1 per nm² at 3.75 Å", "structure": {"cell_A": [[7.983, 0.0, 0.0], [0.0, 11.636, 0.0], [0.0, 0.0, 60.48]], "symbols": "Se Sb Se Se Sb Sb Se Se Sb Se Se Sb Se Se Sb Sb Se Se Sb Se Se Sb Se Se Sb Sb Se Se Sb Se Se Sb Se Se Sb Sb Se Se Sb Se Se Sb Se Se Sb Sb Se Se Sb Se Se Sb Se Se Sb Sb Se Se Sb Se Se Sb Se Se Sb Sb Se Se Sb Se Se Sb Se Se Sb Sb Se Se Sb Se O O La O Lu Lu O La O O O O La O Lu Lu O La O O O O La O Lu Lu O La O O O O La O Lu Lu O La O O O O La O Lu Lu O La O O O O La O Lu Lu O La O O O O La O Lu Lu O La O O O O La O Lu Lu O La O O O O La O Lu Lu O La O O O O La O Lu Lu O La O O O O La O Lu Lu O La O O O O La O Lu Lu O La O O O O La O Lu Lu O La O O O O La O Lu Lu O La O O", "substrate_atoms": 80, "positions_from_the_learned_potential_A": [[0.99, 2.22, 7.94], [2.99, 0.53, 8.81], [2.99, 5.28, 8.76], [1.0, 10.08, 9.94], [0.99, 4.04, 10.0], [2.99, 7.88, 10.92], [2.99, 1.49, 11.19], [0.99, 6.42, 12.02], [0.99, 11.21, 12.26], [2.99, 9.39, 13.09], [1.0, 3.57, 14.04], [2.99, 5.38, 14.82], [2.99, 0.63, 15.03], [1.0, 7.3, 15.92], [1.0, 2.0, 16.2], [2.99, 9.64, 16.92], [2.99, 4.33, 17.2], [1.0, 11.0, 18.09], [1.0, 6.26, 18.31], [2.99, 8.07, 19.09], [1.0, 2.25, 20.04], [2.99, 0.44, 20.82], [2.99, 5.18, 21.03], [1.0, 10.15, 21.92], [1.0, 3.82, 22.2], [2.99, 7.81, 22.92], [2.99, 1.49, 23.2], [1.0, 6.45, 24.09], [1.0, 11.2, 24.3], [2.99, 9.39, 25.08], [0.96, 3.57, 26.03], [2.93, 5.5, 26.8], [2.96, 0.73, 27.07], [0.96, 7.29, 27.93], [0.96, 2.29, 28.27], [2.95, 10.17, 28.72], [2.91, 4.32, 29.18], [0.96, 11.03, 30.22], [0.95, 6.27, 30.33], [3.06, 8.07, 30.93], [4.99, 2.22, 7.94], [6.98, 0.53, 8.81], [6.98, 5.28, 8.76], [4.99, 10.08, 9.94], [4.98, 4.04, 10.0], [6.98, 7.88, 10.92], [6.98, 1.49, 11.19], [4.99, 6.42, 12.02], [4.98, 11.21, 12.26], [6.99, 9.39, 13.09], [4.99, 3.57, 14.04], [6.99, 5.38, 14.82], [6.99, 0.63, 15.03], [4.99, 7.3, 15.92], [4.99, 2.0, 16.2], [6.99, 9.64, 16.92], [6.99, 4.33, 17.2], [4.99, 11.0, 18.09], [4.99, 6.26, 18.31], [6.99, 8.07, 19.09], [4.99, 2.25, 20.04], [6.99, 0.44, 20.82], [6.99, 5.18, 21.03], [4.99, 10.15, 21.92], [4.99, 3.82, 22.2], [6.99, 7.81, 22.92], [6.99, 1.49, 23.2], [4.99, 6.45, 24.09], [4.99, 11.2, 24.3], [6.99, 9.39, 25.08], [4.95, 3.62, 26.01], [6.95, 5.5, 26.8], [6.96, 0.73, 27.07], [4.95, 7.24, 27.84], [4.95, 2.23, 28.19], [6.95, 10.17, 28.71], [6.99, 4.32, 29.18], [4.95, 11.22, 30.14], [4.95, 6.34, 30.26], [6.84, 8.07, 30.93], [6.81, 9.12, 52.54], [3.1, 9.12, 52.54], [0.96, 9.88, 51.92], [4.96, 0.55, 52.1], [3.07, 1.37, 51.62], [6.84, 1.38, 51.62], [0.97, 7.59, 51.46], [4.96, 10.0, 51.49], [7.44, 11.16, 50.47], [2.47, 11.16, 50.47], [6.5, 8.12, 49.78], [3.41, 8.12, 49.77], [0.97, 1.11, 49.02], [4.96, 10.68, 48.99], [2.97, 9.97, 48.68], [6.94, 9.97, 48.67], [0.96, 9.25, 48.39], [4.95, 7.1, 48.29], [7.43, 0.1, 47.47], [2.49, 0.09, 47.47], [6.48, 8.82, 46.81], [3.44, 8.83, 46.81], [0.96, 10.01, 45.94], [4.95, 0.51, 45.94], [2.95, 1.22, 45.63], [6.94, 1.22, 45.63], [0.96, 7.75, 45.33], [4.95, 9.88, 45.31], [7.41, 11.08, 44.45], [2.46, 11.07, 44.45], [6.45, 8.16, 43.8], [3.42, 8.17, 43.8], [0.96, 1.15, 42.93], [4.95, 10.66, 42.92], [2.95, 9.95, 42.61], [6.94, 9.95, 42.61], [0.96, 9.24, 42.31], [4.95, 7.1, 42.3], [7.43, 0.1, 41.44], [2.49, 0.09, 41.43], [6.48, 8.82, 40.78], [3.44, 8.83, 40.78], [0.96, 10.01, 39.91], [4.95, 0.51, 39.9], [2.95, 1.22, 39.6], [6.94, 1.22, 39.6], [0.96, 7.75, 39.29], [4.95, 9.88, 39.28], [7.41, 11.08, 38.41], [2.46, 11.07, 38.41], [6.47, 8.21, 37.8], [3.42, 8.2, 37.79], [0.94, 1.15, 36.96], [4.94, 10.68, 36.88], [2.96, 9.94, 36.53], [6.92, 9.94, 36.53], [0.95, 9.27, 36.22], [4.94, 7.13, 36.25], [7.34, 0.2, 35.5], [2.53, 0.2, 35.49], [6.41, 8.73, 34.75], [3.47, 8.73, 34.75], [0.96, 9.82, 33.72], [4.95, 0.74, 33.7], [2.83, 1.1, 33.64], [7.06, 1.1, 33.63], [0.95, 7.57, 33.43], [4.95, 10.02, 33.18], [7.13, 10.83, 32.76], [2.77, 10.83, 32.75], [6.81, 3.3, 52.54], [3.1, 3.3, 52.54], [0.96, 4.06, 51.92], [4.96, 6.36, 52.1], [3.07, 7.19, 51.62], [6.84, 7.19, 51.62], [0.97, 1.77, 51.46], [4.96, 4.19, 51.49], [7.44, 5.35, 50.47], [2.47, 5.34, 50.47], [6.5, 2.31, 49.78], [3.41, 2.3, 49.77], [0.97, 6.93, 49.02], [4.96, 4.86, 48.99], [2.97, 4.15, 48.68], [6.94, 4.15, 48.67], [0.96, 3.43, 48.39], [4.95, 1.28, 48.29], [7.43, 5.92, 47.47], [2.49, 5.91, 47.47], [6.48, 3.0, 46.81], [3.44, 3.01, 46.81], [0.96, 4.19, 45.94], [4.95, 6.32, 45.94], [2.95, 7.04, 45.63], [6.94, 7.04, 45.63], [0.96, 1.93, 45.33], [4.95, 4.07, 45.31], [7.41, 5.26, 44.45], [2.46, 5.25, 44.45], [6.45, 2.34, 43.8], [3.42, 2.35, 43.8], [0.96, 6.97, 42.93], [4.95, 4.85, 42.92], [2.95, 4.13, 42.61], [6.94, 4.13, 42.61], [0.96, 3.42, 42.31], [4.95, 1.29, 42.3], [7.43, 5.92, 41.44], [2.49, 5.91, 41.43], [6.48, 3.0, 40.78], [3.44, 3.01, 40.78], [0.96, 4.19, 39.91], [4.95, 6.32, 39.9], [2.95, 7.04, 39.6], [6.94, 7.04, 39.6], [0.96, 1.93, 39.29], [4.95, 4.07, 39.28], [7.41, 5.26, 38.41], [2.46, 5.25, 38.41], [6.47, 2.36, 37.8], [3.44, 2.37, 37.8], [0.96, 7.01, 36.89], [4.94, 4.83, 36.92], [2.95, 4.12, 36.57], [6.94, 4.12, 36.56], [0.95, 3.39, 36.26], [4.95, 1.34, 36.21], [7.39, 5.95, 35.49], [2.51, 5.95, 35.49], [6.44, 2.96, 34.76], [3.46, 2.95, 34.76], [0.95, 4.13, 33.81], [4.95, 6.29, 33.92], [2.91, 6.87, 33.61], [6.98, 6.88, 33.61], [0.95, 1.96, 33.15], [4.94, 4.1, 33.23], [7.11, 4.95, 32.65], [2.78, 4.95, 32.65]], "relaxed_positions_A": [[0.99, 2.22, 7.94], [2.99, 0.53, 8.81], [2.99, 5.28, 8.76], [1.0, 10.08, 9.94], [0.99, 4.04, 10.0], [2.99, 7.88, 10.92], [2.99, 1.49, 11.19], [0.99, 6.42, 12.02], [0.99, 11.21, 12.26], [2.99, 9.39, 13.09], [1.0, 3.57, 14.04], [2.99, 5.38, 14.82], [2.99, 0.63, 15.03], [1.0, 7.3, 15.92], [1.0, 2.0, 16.2], [2.99, 9.64, 16.92], [2.99, 4.33, 17.2], [1.0, 11.0, 18.09], [1.0, 6.26, 18.31], [2.99, 8.07, 19.09], [1.0, 2.25, 20.04], [2.99, 0.44, 20.82], [2.99, 5.18, 21.03], [1.0, 10.15, 21.92], [1.0, 3.82, 22.2], [2.99, 7.81, 22.92], [2.99, 1.49, 23.2], [1.0, 6.45, 24.09], [1.0, 11.2, 24.3], [2.99, 9.39, 25.08], [0.96, 3.54, 26.0], [2.9, 5.48, 26.85], [2.95, 0.67, 27.05], [0.96, 7.18, 28.07], [0.97, 2.22, 28.22], [2.95, 10.12, 28.75], [2.93, 4.24, 29.16], [0.96, 11.01, 30.25], [0.95, 6.25, 30.65], [3.07, 8.08, 30.95], [4.99, 2.22, 7.94], [6.98, 0.53, 8.81], [6.98, 5.28, 8.76], [4.99, 10.08, 9.94], [4.98, 4.04, 10.0], [6.98, 7.88, 10.92], [6.98, 1.49, 11.19], [4.99, 6.42, 12.02], [4.98, 11.21, 12.26], [6.99, 9.39, 13.09], [4.99, 3.57, 14.04], [6.99, 5.38, 14.82], [6.99, 0.63, 15.03], [4.99, 7.3, 15.92], [4.99, 2.0, 16.2], [6.99, 9.64, 16.92], [6.99, 4.33, 17.2], [4.99, 11.0, 18.09], [4.99, 6.26, 18.31], [6.99, 8.07, 19.09], [4.99, 2.25, 20.04], [6.99, 0.44, 20.82], [6.99, 5.18, 21.03], [4.99, 10.15, 21.92], [4.99, 3.82, 22.2], [6.99, 7.81, 22.92], [6.99, 1.49, 23.2], [4.99, 6.45, 24.09], [4.99, 11.2, 24.3], [6.99, 9.39, 25.08], [4.96, 3.61, 25.97], [7.0, 5.48, 26.85], [6.97, 0.67, 27.05], [4.96, 7.23, 27.83], [4.95, 2.24, 28.14], [6.96, 10.13, 28.75], [6.99, 4.25, 29.17], [4.96, 11.17, 30.17], [4.95, 6.35, 30.26], [6.84, 8.08, 30.95], [6.82, 9.13, 52.56], [3.11, 9.13, 52.55], [0.97, 9.89, 51.93], [4.96, 0.56, 52.12], [3.07, 1.38, 51.64], [6.85, 1.39, 51.64], [0.97, 7.6, 51.48], [4.96, 10.02, 51.5], [7.45, 11.18, 50.49], [2.48, 11.17, 50.49], [6.5, 8.13, 49.8], [3.41, 8.13, 49.79], [0.97, 1.13, 49.03], [4.96, 10.69, 49.01], [2.97, 9.98, 48.69], [6.95, 9.98, 48.69], [0.97, 9.26, 48.41], [4.96, 7.11, 48.3], [7.44, 0.11, 47.48], [2.49, 0.1, 47.48], [6.49, 8.83, 46.82], [3.45, 8.84, 46.83], [0.96, 10.02, 45.96], [4.95, 0.52, 45.95], [2.96, 1.23, 45.65], [6.95, 1.23, 45.65], [0.96, 7.76, 45.34], [4.96, 9.89, 45.33], [7.42, 11.09, 44.46], [2.47, 11.08, 44.46], [6.46, 8.17, 43.81], [3.43, 8.18, 43.81], [0.96, 1.16, 42.94], [4.96, 10.67, 42.94], [2.96, 9.96, 42.63], [6.95, 9.96, 42.63], [0.96, 9.25, 42.32], [4.95, 7.11, 42.32], [7.44, 0.11, 41.45], [2.49, 0.1, 41.45], [6.49, 8.83, 40.79], [3.45, 8.84, 40.79], [0.96, 10.02, 39.93], [4.95, 0.52, 39.92], [2.96, 1.23, 39.61], [6.95, 1.23, 39.61], [0.96, 7.76, 39.31], [4.96, 9.89, 39.3], [7.42, 11.09, 38.43], [2.47, 11.08, 38.43], [6.49, 8.21, 37.79], [3.42, 8.2, 37.79], [0.96, 1.16, 36.98], [4.95, 10.67, 36.84], [2.96, 9.95, 36.56], [6.94, 9.95, 36.56], [0.96, 9.27, 36.22], [4.95, 7.13, 36.3], [7.35, 0.18, 35.5], [2.55, 0.18, 35.49], [6.45, 8.74, 34.76], [3.45, 8.74, 34.76], [0.96, 9.84, 33.73], [4.95, 0.81, 33.68], [2.84, 1.11, 33.66], [7.06, 1.11, 33.66], [0.96, 7.56, 33.28], [4.95, 10.04, 33.24], [7.13, 10.86, 32.76], [2.77, 10.86, 32.76], [6.82, 3.31, 52.56], [3.11, 3.31, 52.55], [0.97, 4.07, 51.93], [4.96, 6.38, 52.12], [3.07, 7.2, 51.64], [6.85, 7.2, 51.64], [0.97, 1.78, 51.48], [4.96, 4.2, 51.5], [7.45, 5.36, 50.49], [2.48, 5.36, 50.49], [6.5, 2.32, 49.8], [3.41, 2.31, 49.79], [0.97, 6.94, 49.03], [4.96, 4.88, 49.01], [2.97, 4.16, 48.69], [6.95, 4.16, 48.69], [0.97, 3.44, 48.41], [4.96, 1.29, 48.3], [7.44, 5.93, 47.48], [2.49, 5.92, 47.48], [6.49, 3.01, 46.82], [3.45, 3.02, 46.83], [0.96, 4.2, 45.96], [4.95, 6.34, 45.95], [2.96, 7.05, 45.65], [6.95, 7.05, 45.65], [0.96, 1.94, 45.34], [4.96, 4.08, 45.33], [7.42, 5.27, 44.46], [2.47, 5.26, 44.46], [6.46, 2.35, 43.81], [3.43, 2.36, 43.81], [0.96, 6.98, 42.94], [4.96, 4.86, 42.94], [2.96, 4.14, 42.63], [6.95, 4.14, 42.63], [0.96, 3.43, 42.32], [4.95, 1.3, 42.32], [7.44, 5.93, 41.45], [2.49, 5.92, 41.45], [6.49, 3.01, 40.79], [3.45, 3.02, 40.79], [0.96, 4.2, 39.93], [4.95, 6.34, 39.92], [2.96, 7.05, 39.61], [6.95, 7.05, 39.61], [0.96, 1.94, 39.31], [4.96, 4.08, 39.3], [7.42, 5.27, 38.43], [2.47, 5.26, 38.43], [6.47, 2.37, 37.79], [3.43, 2.36, 37.79], [0.96, 7.01, 36.94], [4.95, 4.82, 36.88], [2.95, 4.12, 36.59], [6.95, 4.12, 36.59], [0.96, 3.4, 36.28], [4.95, 1.33, 36.25], [7.41, 5.93, 35.48], [2.49, 5.93, 35.49], [6.48, 2.99, 34.74], [3.42, 2.99, 34.75], [0.96, 4.12, 33.85], [4.95, 6.33, 33.91], [2.92, 6.9, 33.68], [6.99, 6.9, 33.67], [0.96, 1.95, 33.17], [4.95, 4.13, 33.28], [7.15, 5.03, 32.61], [2.76, 5.03, 32.61]], "largest_force_eV_per_A": 0.075}, "run_times": ["structure search with the learned potential PET-MAD and D3 (220 atoms): 802 s on 16 vCPUs (AMD EPYC).", "r²SCAN+rVV10 potentials and edges of a bulk crystal in our DFT code (20 atoms): 27 s on 16 vCPUs (AMD EPYC).", "HSE06 band edges of a bulk crystal in our DFT code (20 atoms): 43 s on 16 vCPUs (AMD EPYC).", "r²SCAN+rVV10 potentials and edges of a bulk crystal in our DFT code (20 atoms): 13 s on 16 vCPUs (AMD EPYC).", "HSE06 band edges of a bulk crystal in our DFT code (20 atoms): 108 s on 60 vCPUs (AMD EPYC).", "r²SCAN+rVV10 relaxation of a slab in our DFT code, 4 runs (140 to 220 atoms): 857 to 10,620 s each on 16 vCPUs (AMD EPYC, Intel Xeon).", "r²SCAN+rVV10 single point of a slab in our DFT code (220 atoms): 2,119 s on 60 vCPUs (AMD EPYC).", "r²SCAN+rVV10 relaxation of a slab in our DFT code (80 atoms): 110 s on 16 vCPUs (AMD EPYC).", "r²SCAN+rVV10 single point of a slab in our DFT code (80 atoms): 82 s on 16 vCPUs (AMD EPYC).", "r²SCAN+rVV10 single point of a slab in our DFT code (140 atoms): 339 s on 16 vCPUs (AMD EPYC)."]}